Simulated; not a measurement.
{"material": "Fm-3m NaH(100) on C2/m Lu₂Si₂O₇(110)", "family": "junctions of semiconductors and insulators", "design": {"substrate": "Lu2Si2O7", "film": "NaH", "fit": 1}, "method": "One abrupt interface between two stoichiometric slabs in vacuum, at 0 K, with the film strained to the substrate. Indices are on the axes of each space group's standard setting. Each crystal was relaxed beforehand in r²SCAN+rVV10 in VASP. The learned potential PET-MAD ranked its faces and endings, and with D3 chose the arrangement, and but for magnetic metals and some other magnets set the film's thinning and inner displacements and each slab's far face, which DFT holds as they are. r²SCAN+rVV10 in our DFT code (PAW, 480 eV, dipole correction) relaxed up to 6 Å on each side of the interface, and the same atoms of each slab alone, for up to three pairs of endings. The values are those of the pair with the highest work of separation less the cost of its two cuts, which is the potential's less what the bare slabs gain in DFT. Band edges are those of the unstrained bulk crystals in HSE06, plus any spin–orbit shift from r²SCAN in VASP, lined up by the atoms' potentials in each slab's middle, and followed to the interface along any field there.", "check_against_measurements": {"summary": "The valence offsets were compared with published measurements on 103 pairs, whatever face was measured, and the conduction offsets on 40, many of them derived from measured gaps. They were 0.91 and 0.93 eV off (root mean square). Half of the valence offsets were within 0.38 eV, but 19 missed by over 1 eV, and the worst by 3.9 eV. Sorted afterwards, those with a face that is said to be made neutral by a partly filled plane, or with a warning of a field, did no better than predicting no change, and those with a gap of over 6 eV were about 1.2 eV off. The work and the dipole are unchecked. About a fifth of the library was added after this comparison: most of its magnets, ordered alloys and semimetals, every crystal of over 24 atoms, and those with Pr, Nd or a noble gas.", "properties": {"valence offset": {"bar": "missed, with a mean error in a change of 0.92 eV, against a bar of 0.35 and 1.76 for predicting no change", "least_change_taken_as_resolved": "0.95 eV"}, "conduction offset": {"bar": "missed, with a mean error in a change of 0.70 eV, against a bar of 0.35 and 1.42 for predicting no change", "least_change_taken_as_resolved": "0.95 eV"}}}, "known_limit": "Where our DFT code holds a lanthanide's 4f shell in the core, it uses pslibrary's PAW files with an added f projector. That projector was set by agreement with VASP, so a repeat in VASP isn't wholly independent. Our DFT code often warns that a k-mesh, which is shifted off Γ, lacks the crystal's symmetry. For 107 bulk crystals with that warning, the HSE06 gaps were within 0.1 eV of VASP's. Its effect on the slabs is untested.", "warnings": ["The 4f electrons of Lu are held in the core, as for a trivalent atom, by pslibrary's PAW files with an added f projector that was set by agreement with VASP.", "Nothing tests how far the two crystals would react in time, or whether this interface could be grown. Other faces, endings or oxygen contents can give very different values."], "substrate": {"formula": "Lu2Si2O7", "space_group": "C2/m", "lattice_lengths_A": [6.701, 8.735, 4.699], "face": "(110)", "cells_in_the_ending": 1, "outer_planes_before_relaxing": "O₂, Lu at 0.4 Å, Si at 0.9 Å, O at 1.6 Å", "on_the_relaxed_bare_face": "each element's outermost atom lies at a depth of 0.0 Å for O, 0.6 Å for Lu and 0.9 Å for Si", "hse06_gap_eV": 6.72, "r2scan_rvv10_gap_without_spin_orbit_coupling_eV": 5.47, "spin_orbit_coupling_included": true, "bare_ionisation_energy_eV": 8.27, "bare_electron_affinity_eV": 1.54}, "film": {"formula": "NaH", "space_group": "Fm-3m", "lattice_lengths_A": [4.759, 4.759, 4.759], "face": "(100)", "cells_in_the_ending": 1, "outer_planes_before_relaxing": "NaH, NaH at 2.4 Å", "on_the_relaxed_bare_face": "each element's outermost atom lies at a depth of 0.0 Å for H and 0.0 Å for Na", "note": "The lattice lengths are the unstrained crystal's, and the bare levels the strained film's.", "hse06_gap_eV": 4.9, "r2scan_rvv10_gap_without_spin_orbit_coupling_eV": 4.4, "spin_orbit_coupling_included": false, "bare_ionisation_energy_eV": 4.93, "bare_electron_affinity_eV": 0.03}, "fit": "7 cells of NaH(100) on 3 of Lu₂Si₂O₇(110), with [001] along [001], in 77.0 Å² and 244 atoms; the film is strained by −0.7% and −2.2% in the plane and +0.6% along its normal", "values": {"valence_offset_eV": 2.13, "conduction_offset_eV": 0.3, "work_of_separation_J_per_m2": 0.83, "shortest_distance_across_A": 2.22, "interface_dipole_eV": -1.21, "alignment": "staggered (type II), with the lower conduction edge in Lu₂Si₂O₇ and the higher valence edge in NaH"}, "standard_errors": {}, "definitions": {"valence_offset_eV": "The film's valence edge less the substrate's.", "conduction_offset_eV": "The film's conduction edge less the substrate's.", "work_of_separation_J_per_m2": "The energy to part the interface into two relaxed slabs, with the film still strained.", "shortest_distance_across_A": "The shortest distance between an atom of the substrate and one of the film.", "interface_dipole_eV": "How far joining raises the film's levels against the substrate's, from where a common vacuum level puts them."}, "search": ["the learned potential PET-MAD, with D3's dispersion, relaxed 32 placings, and has a work of separation of 0.99 J/m² for this one", "Lu₂Si₂O₇ ends, before relaxing and in one cell of its face, in O₂, Lu at 0.4 Å, Si at 0.9 Å, O at 1.6 Å", "NaH ends, before relaxing and in one cell of its face, in NaH, NaH at 2.4 Å"], "other_endings": [], "bonding": "shortest distance across 2.22 Å (H–Lu, the film's atom first); contacts within 1.17 times their covalent radii and 0.7 Å of both atoms' shortest: H–Lu 3.9 per nm² at 2.22–2.29 Å, Na–O 9.1 per nm² at 2.25–2.64 Å", "structure": {"cell_A": [[4.699, 0.0, 0.0], [-2.113, 16.379, 0.0], [0.0, 0.0, 53.76]], "symbols": "O O Lu Si O O O Si Lu O O O O Lu Si O O O Si Lu O O O O Lu Si O O O Si Lu O O O O Lu Si O O O Si Lu O O O O Lu Si O O O Si Lu O O O O Lu Si O O O Si Lu O O O O Lu Si O O O Si Lu O O O O Lu Si O O O Si Lu O O O O Lu Si O O O Si Lu O O O O Lu Si O O O Si Lu O O O O Lu Si O O O Si Lu O O O O Lu Si O O O Si Lu O O Na H Na H Na H Na H Na H Na H Na H Na H Na H Na H Na H Na H Na H Na H Na H Na H Na H Na H Na H Na H Na H Na H Na H Na H Na H Na H Na H Na H Na H Na H Na H Na H Na H Na H Na H Na H Na H Na H Na H Na H Na H Na H Na H Na H Na H Na H Na H Na H Na H Na H Na H Na H Na H Na H Na H Na H", "substrate_atoms": 132, "positions_from_the_learned_potential_A": [[2.76, 0.37, 7.65], [4.31, 2.68, 7.4], [1.1, 4.0, 8.05], [3.46, 1.65, 8.31], [2.35, 2.63, 9.07], [4.42, 1.12, 9.56], [0.41, 4.35, 10.0], [0.24, 0.08, 10.69], [1.86, 2.99, 11.16], [2.99, 4.87, 11.49], [1.15, 1.0, 11.69], [3.28, 2.26, 12.77], [0.72, 3.92, 12.79], [2.59, 0.26, 13.21], [4.21, 3.27, 13.66], [3.28, 4.41, 14.38], [0.24, 2.4, 14.82], [1.89, 0.4, 15.26], [0.96, 1.53, 15.98], [2.59, 4.55, 16.43], [4.46, 0.88, 16.85], [1.89, 2.54, 16.87], [3.99, 3.79, 18.01], [1.42, 5.45, 18.03], [3.29, 1.78, 18.45], [0.21, 4.8, 18.9], [-0.01, 0.48, 19.62], [0.94, 3.93, 20.06], [2.6, 1.93, 20.5], [1.67, 3.06, 21.22], [4.0, 0.62, 21.67], [0.46, 2.41, 22.09], [2.6, 4.07, 22.11], [0.03, 5.33, 23.2], [2.88, 1.48, 23.4], [4.02, 3.34, 23.71], [1.62, 0.82, 24.18], [0.75, 2.01, 24.89], [1.43, 5.22, 25.34], [3.49, 3.69, 25.83], [2.38, 4.67, 26.56], [0.02, 2.31, 26.87], [1.52, 3.68, 27.51], [3.88, 0.42, 27.24], [2.05, 5.82, 7.65], [3.6, 8.14, 7.4], [0.4, 9.46, 8.05], [2.76, 7.11, 8.31], [1.64, 8.09, 9.07], [3.72, 6.58, 9.56], [-0.29, 9.81, 10.0], [-0.46, 5.54, 10.69], [1.15, 8.45, 11.16], [2.29, 10.33, 11.49], [0.44, 6.46, 11.69], [2.58, 7.72, 12.77], [0.01, 9.38, 12.79], [1.88, 5.71, 13.21], [3.5, 8.73, 13.66], [2.58, 9.87, 14.38], [-0.47, 7.86, 14.82], [1.19, 5.86, 15.26], [0.26, 6.99, 15.98], [1.88, 10.01, 16.43], [3.75, 6.34, 16.85], [1.19, 8.0, 16.87], [3.28, 9.25, 18.01], [0.72, 10.91, 18.03], [2.59, 7.24, 18.45], [-0.49, 10.26, 18.9], [-0.71, 5.93, 19.62], [0.24, 9.39, 20.06], [1.89, 7.39, 20.5], [0.96, 8.52, 21.22], [3.29, 6.08, 21.67], [-0.24, 7.87, 22.09], [1.89, 9.53, 22.11], [-0.7, 10.8, 23.22], [2.19, 6.92, 23.42], [3.32, 8.8, 23.73], [0.93, 6.26, 24.19], [0.06, 7.43, 24.92], [0.83, 10.69, 25.27], [2.82, 9.11, 25.86], [1.73, 10.15, 26.53], [-0.58, 7.76, 26.91], [0.8, 9.24, 27.47], [3.07, 5.92, 27.31], [1.35, 11.28, 7.65], [2.9, 13.6, 7.4], [-0.31, 14.92, 8.05], [2.06, 12.57, 8.31], [0.94, 13.55, 9.07], [3.01, 12.04, 9.56], [-1.0, 15.27, 10.0], [-1.17, 11.0, 10.69], [0.45, 13.91, 11.16], [1.58, 15.79, 11.49], [-0.26, 11.92, 11.69], [1.87, 13.18, 12.77], [-0.69, 14.84, 12.79], [1.18, 11.17, 13.21], [2.8, 14.19, 13.66], [1.87, 15.33, 14.38], [-1.17, 13.32, 14.82], [0.48, 11.32, 15.26], [-0.44, 12.45, 15.98], [1.18, 15.47, 16.43], [3.05, 11.8, 16.85], [0.48, 13.46, 16.87], [2.58, 14.71, 18.01], [0.01, 16.37, 18.03], [1.88, 12.7, 18.45], [-1.2, 15.72, 18.9], [-1.42, 11.39, 19.62], [-0.47, 14.85, 20.06], [1.19, 12.85, 20.5], [0.26, 13.98, 21.22], [2.59, 11.54, 21.67], [-0.95, 13.33, 22.09], [1.19, 14.99, 22.11], [-1.38, 16.26, 23.2], [1.45, 12.41, 23.37], [2.62, 14.25, 23.69], [0.22, 11.74, 24.19], [-0.66, 12.9, 24.93], [0.02, 16.2, 25.35], [2.08, 14.61, 25.76], [0.99, 15.59, 26.51], [-1.43, 13.31, 26.92], [0.15, 14.6, 27.46], [2.44, 11.39, 27.26], [2.28, 0.06, 46.35], [4.62, 0.06, 46.36], [4.63, 0.07, 43.96], [2.28, 0.07, 43.96], [2.28, 0.06, 41.58], [0.13, 14.1, 41.58], [4.63, 0.06, 39.18], [2.28, 0.06, 39.18], [2.28, 0.06, 36.79], [2.31, 2.4, 36.79], [4.63, 0.06, 34.39], [2.28, 0.06, 34.39], [2.23, 0.11, 31.99], [4.56, 0.05, 31.97], [4.51, 0.04, 29.43], [2.1, 0.24, 29.81], [2.34, 4.74, 46.35], [-0.01, 4.74, 46.36], [0.0, 4.75, 43.96], [2.35, 4.75, 43.96], [2.34, 4.74, 41.58], [2.31, 2.4, 41.58], [-0.01, 4.74, 39.18], [2.34, 4.74, 39.18], [2.34, 4.74, 36.79], [2.38, 7.08, 36.79], [-0.01, 4.74, 34.39], [2.34, 4.74, 34.39], [2.33, 4.76, 32.06], [-0.02, 4.74, 32.05], [-0.05, 4.85, 29.22], [2.32, 4.8, 29.96], [-0.04, 2.4, 46.35], [2.31, 2.4, 46.36], [2.32, 2.41, 43.96], [-0.04, 2.41, 43.96], [-0.04, 2.4, 41.58], [4.63, 0.06, 41.58], [2.31, 2.4, 39.18], [-0.04, 2.4, 39.18], [-0.04, 2.4, 36.79], [-0.01, 4.74, 36.79], [2.31, 2.4, 34.39], [-0.04, 2.4, 34.39], [-0.08, 2.44, 32.01], [2.27, 2.43, 32.04], [2.19, 2.6, 29.56], [-0.24, 2.46, 29.09], [2.41, 9.42, 46.35], [0.06, 9.42, 46.36], [0.07, 9.43, 43.96], [2.41, 9.43, 43.96], [2.41, 9.42, 41.58], [2.38, 7.08, 41.58], [0.06, 9.42, 39.18], [2.41, 9.42, 39.18], [2.41, 9.42, 36.79], [2.45, 11.76, 36.79], [0.06, 9.42, 34.39], [2.41, 9.42, 34.39], [2.47, 9.37, 32.02], [0.13, 9.39, 32.04], [0.21, 9.5, 29.62], [2.64, 9.21, 29.78], [0.03, 7.08, 46.35], [2.37, 7.08, 46.36], [2.39, 7.09, 43.96], [0.03, 7.09, 43.96], [0.03, 7.08, 41.58], [-0.01, 4.74, 41.58], [2.38, 7.08, 39.18], [0.03, 7.08, 39.18], [0.03, 7.08, 36.79], [0.06, 9.42, 36.79], [2.38, 7.08, 34.39], [0.03, 7.08, 34.39], [0.02, 7.05, 32.02], [2.37, 7.08, 32.05], [2.33, 6.95, 29.52], [0.0, 7.17, 29.05], [2.48, 14.1, 46.35], [0.12, 14.1, 46.36], [0.14, 14.11, 43.96], [2.48, 14.11, 43.96], [2.48, 14.1, 41.58], [2.45, 11.76, 41.58], [0.13, 14.1, 39.18], [2.48, 14.1, 39.18], [2.48, 14.1, 36.79], [4.63, 0.06, 36.79], [0.13, 14.1, 34.39], [2.48, 14.1, 34.39], [2.51, 14.09, 32.04], [0.15, 14.13, 31.99], [0.22, 14.14, 29.63], [2.64, 13.86, 29.06], [0.1, 11.76, 46.35], [2.44, 11.76, 46.36], [2.45, 11.77, 43.96], [0.1, 11.77, 43.96], [0.1, 11.76, 41.58], [0.06, 9.42, 41.58], [2.45, 11.76, 39.18], [0.1, 11.76, 39.18], [0.1, 11.76, 36.79], [0.13, 14.1, 36.79], [2.45, 11.76, 34.39], [0.1, 11.76, 34.39], [0.11, 11.75, 31.99], [2.46, 11.78, 32.02], [2.46, 11.53, 29.55], [0.11, 11.83, 29.73]], "relaxed_positions_A": [[2.76, 0.37, 7.65], [4.31, 2.68, 7.4], [1.1, 4.0, 8.05], [3.46, 1.65, 8.31], [2.35, 2.63, 9.07], [4.42, 1.12, 9.56], [0.41, 4.35, 10.0], [0.24, 0.08, 10.69], [1.86, 2.99, 11.16], [2.99, 4.87, 11.49], [1.15, 1.0, 11.69], [3.28, 2.26, 12.77], [0.72, 3.92, 12.79], [2.59, 0.26, 13.21], [4.21, 3.27, 13.66], [3.28, 4.41, 14.38], [0.24, 2.4, 14.82], [1.89, 0.4, 15.26], [0.96, 1.53, 15.98], [2.59, 4.55, 16.43], [4.46, 0.88, 16.85], [1.89, 2.54, 16.87], [3.99, 3.79, 18.01], [1.42, 5.45, 18.03], [3.29, 1.78, 18.45], [0.21, 4.8, 18.9], [-0.01, 0.48, 19.62], [0.94, 3.93, 20.06], [2.6, 1.93, 20.5], [1.67, 3.06, 21.22], [4.0, 0.62, 21.67], [0.46, 2.41, 22.09], [2.6, 4.07, 22.11], [0.01, 5.33, 23.15], [2.88, 1.49, 23.36], [4.03, 3.33, 23.68], [1.61, 0.82, 24.13], [0.73, 1.99, 24.85], [1.42, 5.17, 25.25], [3.51, 3.69, 25.77], [2.37, 4.66, 26.48], [0.0, 2.31, 26.83], [1.52, 3.66, 27.43], [3.88, 0.41, 27.17], [2.05, 5.82, 7.65], [3.6, 8.14, 7.4], [0.4, 9.46, 8.05], [2.76, 7.11, 8.31], [1.64, 8.09, 9.07], [3.72, 6.58, 9.56], [-0.29, 9.81, 10.0], [-0.46, 5.54, 10.69], [1.15, 8.45, 11.16], [2.29, 10.33, 11.49], [0.44, 6.46, 11.69], [2.58, 7.72, 12.77], [0.01, 9.38, 12.79], [1.88, 5.71, 13.21], [3.5, 8.73, 13.66], [2.58, 9.87, 14.38], [-0.47, 7.86, 14.82], [1.19, 5.86, 15.26], [0.26, 6.99, 15.98], [1.88, 10.01, 16.43], [3.75, 6.34, 16.85], [1.19, 8.0, 16.87], [3.28, 9.25, 18.01], [0.72, 10.91, 18.03], [2.59, 7.24, 18.45], [-0.49, 10.26, 18.9], [-0.71, 5.93, 19.62], [0.24, 9.39, 20.06], [1.89, 7.39, 20.5], [0.96, 8.52, 21.22], [3.29, 6.08, 21.67], [-0.24, 7.87, 22.09], [1.89, 9.53, 22.11], [-0.72, 10.79, 23.18], [2.18, 6.93, 23.37], [3.32, 8.79, 23.7], [0.92, 6.26, 24.13], [0.05, 7.42, 24.87], [0.85, 10.66, 25.18], [2.84, 9.09, 25.81], [1.73, 10.14, 26.47], [-0.58, 7.75, 26.86], [0.78, 9.24, 27.4], [3.02, 5.94, 27.2], [1.35, 11.28, 7.65], [2.9, 13.6, 7.4], [-0.31, 14.92, 8.05], [2.06, 12.57, 8.31], [0.94, 13.55, 9.07], [3.01, 12.04, 9.56], [-1.0, 15.27, 10.0], [-1.17, 11.0, 10.69], [0.45, 13.91, 11.16], [1.58, 15.79, 11.49], [-0.26, 11.92, 11.69], [1.87, 13.18, 12.77], [-0.69, 14.84, 12.79], [1.18, 11.17, 13.21], [2.8, 14.19, 13.66], [1.87, 15.33, 14.38], [-1.17, 13.32, 14.82], [0.48, 11.32, 15.26], [-0.44, 12.45, 15.98], [1.18, 15.47, 16.43], [3.05, 11.8, 16.85], [0.48, 13.46, 16.87], [2.58, 14.71, 18.01], [0.01, 16.37, 18.03], [1.88, 12.7, 18.45], [-1.2, 15.72, 18.9], [-1.42, 11.39, 19.62], [-0.47, 14.85, 20.06], [1.19, 12.85, 20.5], [0.26, 13.98, 21.22], [2.59, 11.54, 21.67], [-0.95, 13.33, 22.09], [1.19, 14.99, 22.11], [-1.4, 16.25, 23.16], [1.45, 12.42, 23.33], [2.63, 14.24, 23.66], [0.22, 11.74, 24.14], [-0.67, 12.89, 24.88], [0.03, 16.17, 25.27], [2.11, 14.6, 25.71], [1.0, 15.57, 26.45], [-1.42, 13.3, 26.87], [0.15, 14.58, 27.38], [2.44, 11.39, 27.18], [2.28, 0.06, 46.4], [4.62, 0.06, 46.42], [4.63, 0.07, 44.02], [2.28, 0.07, 44.01], [2.28, 0.06, 41.63], [0.13, 14.1, 41.63], [4.63, 0.06, 39.24], [2.28, 0.06, 39.24], [2.28, 0.06, 36.84], [2.31, 2.4, 36.84], [4.63, 0.06, 34.45], [2.28, 0.06, 34.45], [2.24, 0.11, 31.99], [4.58, 0.05, 31.98], [4.52, 0.03, 29.38], [2.13, 0.21, 29.76], [2.34, 4.74, 46.4], [-0.01, 4.74, 46.42], [0.0, 4.75, 44.02], [2.35, 4.75, 44.01], [2.34, 4.74, 41.63], [2.31, 2.4, 41.63], [-0.01, 4.74, 39.24], [2.34, 4.74, 39.24], [2.34, 4.74, 36.84], [2.38, 7.08, 36.84], [-0.01, 4.74, 34.45], [2.34, 4.74, 34.45], [2.34, 4.75, 32.07], [-0.01, 4.74, 32.06], [-0.02, 4.82, 29.23], [2.34, 4.79, 29.92], [-0.04, 2.4, 46.4], [2.31, 2.4, 46.42], [2.32, 2.41, 44.02], [-0.04, 2.41, 44.01], [-0.04, 2.4, 41.63], [4.63, 0.06, 41.63], [2.31, 2.4, 39.24], [-0.04, 2.4, 39.24], [-0.04, 2.4, 36.84], [-0.01, 4.74, 36.84], [2.31, 2.4, 34.45], [-0.04, 2.4, 34.45], [-0.08, 2.43, 32.05], [2.27, 2.41, 32.03], [2.2, 2.57, 29.54], [-0.25, 2.46, 29.03], [2.41, 9.42, 46.4], [0.06, 9.42, 46.42], [0.07, 9.43, 44.02], [2.41, 9.43, 44.01], [2.41, 9.42, 41.63], [2.38, 7.08, 41.63], [0.06, 9.42, 39.24], [2.41, 9.42, 39.24], [2.41, 9.42, 36.84], [2.44, 11.76, 36.84], [0.06, 9.42, 34.45], [2.41, 9.42, 34.45], [2.47, 9.38, 32.02], [0.12, 9.38, 32.02], [0.22, 9.5, 29.58], [2.63, 9.22, 29.72], [0.03, 7.08, 46.4], [2.37, 7.08, 46.42], [2.39, 7.09, 44.02], [0.03, 7.09, 44.01], [0.03, 7.08, 41.63], [-0.01, 4.74, 41.63], [2.38, 7.08, 39.24], [0.03, 7.08, 39.24], [0.03, 7.08, 36.84], [0.06, 9.42, 36.84], [2.38, 7.08, 34.45], [0.03, 7.08, 34.45], [0.02, 7.05, 32.08], [2.37, 7.08, 32.05], [2.33, 6.95, 29.52], [0.01, 7.13, 28.97], [2.48, 14.1, 46.4], [0.12, 14.1, 46.42], [0.14, 14.11, 44.02], [2.48, 14.11, 44.01], [2.48, 14.1, 41.63], [2.44, 11.76, 41.63], [0.13, 14.1, 39.24], [2.48, 14.1, 39.24], [2.48, 14.1, 36.84], [4.63, 0.06, 36.84], [0.13, 14.1, 34.45], [2.48, 14.1, 34.45], [2.5, 14.09, 32.08], [0.15, 14.12, 31.98], [0.23, 14.16, 29.59], [2.62, 13.88, 28.98], [0.1, 11.76, 46.4], [2.44, 11.76, 46.42], [2.45, 11.77, 44.02], [0.1, 11.77, 44.01], [0.1, 11.76, 41.63], [0.06, 9.42, 41.63], [2.44, 11.76, 39.24], [0.1, 11.76, 39.24], [0.1, 11.76, 36.84], [0.13, 14.1, 36.84], [2.44, 11.76, 34.45], [0.1, 11.76, 34.45], [0.11, 11.75, 31.99], [2.46, 11.78, 32.01], [2.45, 11.54, 29.51], [0.1, 11.83, 29.67]], "largest_force_eV_per_A": 0.01}, "run_times": ["structure search with the learned potential PET-MAD and D3 (244 atoms): 790 s on 16 vCPUs (AMD EPYC).", "r²SCAN+rVV10 potentials and edges of a bulk crystal in our DFT code (11 atoms): 4 s on 16 vCPUs (AMD EPYC).", "HSE06 band edges of a bulk crystal in our DFT code (11 atoms): 17 s on 16 vCPUs (AMD EPYC).", "r²SCAN+rVV10 potentials and edges of a bulk crystal in our DFT code (2 atoms): 5 s on 16 vCPUs (AMD EPYC).", "HSE06 band edges of a bulk crystal in our DFT code (2 atoms): 4 s on 16 vCPUs (AMD EPYC).", "r²SCAN+rVV10 relaxation of a slab in our DFT code, 3 runs (132 to 244 atoms): 862 to 5,318 s each on 16 vCPUs (AMD EPYC, Intel Xeon).", "r²SCAN+rVV10 single point of a slab in our DFT code, 2 runs (132 to 244 atoms): 256 to 3,598 s each on 16 vCPUs (AMD EPYC, Intel Xeon).", "r²SCAN+rVV10 relaxation of a slab in our DFT code (112 atoms): 29 s on 16 vCPUs (AMD EPYC).", "r²SCAN+rVV10 single point of a slab in our DFT code (112 atoms): 87 s on 16 vCPUs (Intel Xeon)."]}